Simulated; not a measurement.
{"property": "cleavage", "host": "MgO", "host_structure": "rock-salt", "plane": "(2 1 0)", "series": ["The cleavage of rock-salt MgO", "The cleavage of rock-salt crystals on (2 1 0)"], "definition": "The work of separation is the energy to part the crystal at a cut, per unit area, and so is the sum of the two new faces' energies. The rigid one moves the two sides apart with no atom relaxed, and the traction is its slope with the opening. The cut is the one with the lowest relaxed work that was found in the plane's own cell, and the lowest work also counts any wider cell that was searched. Griffith's toughness is the stress intensity at which a sharp mode-I crack on this plane releases the lowest work, by anisotropic elasticity in plane strain. It is given as a range over the directions of the crack's front. It leaves out lattice trapping and plastic flow, so a ductile metal's real toughness is far higher. The z axis is the plane's normal, so a slab's upper face is (2 1 0).", "method": "r²SCAN in VASP 6.6.1 (a patched build), on 34 atoms that are 15.9 Å thick, in a cell of 4.20 × 5.14 Å at 66°, with about 12.5 Å of vacuum once they're apart. The learned potential PET-MAD ranked 2 cuts of the plane's own cell, and searched the lowest for other forms, in 34 relaxations from shakes and bursts of heat. It searched 2 doubled cells likewise, for reconstructions and stepped cuts, in 2250 more. r²SCAN then relaxed the starts that are listed, and every value and structure here is DFT's. No atom was added or removed, and a reconstruction of a longer period would be missed. Forms in which N or O pairs as in a molecule were left out, where there was any other. Proposed forms in which a layer peels off were left out, since in a metastable crystal they begin another phase. So were clean faces on which the search's heat or hard shakes had put an atom on another element's site, or sunk one metal below another, which takes diffusion. The slab's middle, with 10 of its atoms, was held as in the crystal. The rest was relaxed on 12 k-points, and the energy is on 27 k-points, with Gaussian smearing of 0.07 eV and, where its faces differ, a dipole correction. A relaxation had that only if the slab has a gap and its two vacuum levels differ by over 1 eV. The closed cell has the same points in the plane, and its cut was opened by lengthening its third vector. All values are from plane waves to 600 eV and the PAW datasets Mg and O_GW_new. Stresses were corrected for the basis's Pulay stress. Moments, parallel on each face, were tried on the atoms that lose bonds, in the rigid cut and in any low slab with a gap under 0.6 eV. A magnetic state is given if it's over 4 meV lower, so where moments are just setting in, a traction can be too high by a few per cent of the peak. PBEsol and r²SCAN+rVV10 repeated the key energies, and the traction at r²SCAN's peak, as single points on its structures, strained to their own lattices, but for r²SCAN+rVV10, which is on r²SCAN's. HSE06 repeated the relaxed work on the unstrained structures and 12 k-points, with r²SCAN's change to the finer mesh added. The other functionals had the starting moments of r²SCAN's magnetic states, and tried no others. Bader's charges are from critic2. Neighbours are listed out to 2.56 Å, or to 1.22 times the nearest one's distance if that is more, and gaps are those on the k-mesh. There is no spin–orbit coupling, zero-point motion or temperature.", "known_errors": "On the cases calculated so far, the main method missed its check against published measurements, most of them taken from abstracts or at second hand: Griffith's toughness was off by 31% (0.18 MPa√m) at the median of 37 measured planes of brittle crystals, and too low in 25, and the order was right in 92% of the pairs whose measurements differ by over 30%. The plane of lowest toughness was one that is seen to cleave most readily in 36 of 47 crystals. In a sample of planes, a finer k-mesh or a thicker slab moved the work by under 1%, but by 3% where a face reconstructs deeply. Single points in a second code, our DFT code, on the same structures gave most works within 2%, and all within about 4%. With dispersion a slab still attracts its images: twice the vacuum raised such functionals' works by up to 0.013 J/m², which is 3% of a layered crystal's. A harder search of the wider cells was then added wherever a wider form competes, except in metallic elements, but such a plane may have a still lower one. The traction is that of the cut of the lowest rigid work, and on the learned potential another cut's peak is over 10% lower in 4% of planes.", "rigid_work_of_separation_J_per_m2": {"r2SCAN": 4.3, "PBEsol": 4.01, "r2SCAN+rVV10": 4.67}, "relaxed_work_of_separation_J_per_m2": {"r2SCAN": 3.73, "PBEsol": 3.49, "r2SCAN+rVV10": 4.11, "HSE06": 3.47}, "relaxed_work_of_separation_in_a_wider_cell_J_per_m2": {"r2SCAN": 3.25, "PBEsol": 3.03, "r2SCAN+rVV10": 3.66, "HSE06": 2.96}, "agreement_on_the_lowest_work": "The methods span 0.7 J/m², or 22% of their mean size.", "peak_traction_GPa": {"r2SCAN": 29.5, "PBEsol": 27.5, "r2SCAN+rVV10": 30.5}, "agreement_on_the_traction": "The methods span 3 GPa, or 10% of their mean size.", "opening_at_the_peak_r2SCAN_ang": 0.51, "Griffith_toughness_r2SCAN_MPa_sqrt_m": [1.03, 1.05], "stiffness_along_the_normal_r2SCAN_GPa": 350, "cut": {"bonds_broken_in_the_cell": "6 Mg–O of 2.10 Å", "outermost_atoms": "1 Mg + 1 O on both faces", "gap_between_its_atomic_planes_ang": 0.94, "bonds_broken_per_nm2": 30.5, "rigid_work_per_broken_bond_r2SCAN_eV": 0.88}, "perfect_crystal_r2SCAN": {"space_group": "Fm-3m (225)", "conventional_cell_to_which_the_indices_refer": {"a_ang": 4.195}, "gap_eV": 5.73, "atoms": [{"element": "Mg", "neighbours_ang": "6 O at 2.098", "bader_charge_e": 1.67}, {"element": "O", "neighbours_ang": "6 Mg at 2.098", "bader_charge_e": -1.67}]}, "rigid_opening_r2SCAN": {"columns": ["opening_ang", "energy_J_per_m2", "traction_GPa", "gap_eV"], "rows": ["0 | 0.0 | 0.02 | 5.73", "0.15 | 0.148 | 17.8 | 5.56", "0.3 | 0.487 | 26.2 | 5.35", "0.45 | 0.908 | 29.3 | 5.1", "0.51 | 1.085 | 29.5 | 5.0", "0.6 | 1.349 | 29.1 | 4.84", "0.8 | 1.907 | 26.5 | 4.49", "1.05 | 2.508 | 21.6 | 4.08", "1.4 | 3.145 | 15.0 | 3.61", "1.9 | 3.708 | 8.14 | 3.16", "2.6 | 4.08 | 3.25 | 2.85", "3.6 | 4.25 | 0.76 | 2.78", "apart | 4.298 | – | 3.24"]}, "starts_on_the_coarser_mesh_r2SCAN": [{"start": "the rigid cut", "work_J_per_m2": 3.73, "ended": "as the one given"}, {"start": "a shake of the best", "work_J_per_m2": 3.73}, {"start": "the potential's lowest", "cells": 2, "work_J_per_m2": 3.25}, {"start": "the potential's lowest", "cells": 2, "cut": "another, which is stepped", "work_J_per_m2": 3.25, "ended": "as the one given"}, {"start": "a shake of the best", "cells": 2, "cut": "another, which is stepped", "work_J_per_m2": 3.25}], "relaxed_slab_r2SCAN": {"slab_gap_eV": 3.95, "ionisation_energy_of_the_highest_filled_level_which_may_be_a_surface_state_eV": 5.57, "outermost_atoms_of_either_face": [{"element": "O", "depth_ang": 0.0, "moved_outwards_ang": 0.02, "moved_sideways_ang": 0.16, "neighbours_ang": "1 Mg at 1.983, 1 Mg at 2.084, 2 Mg at 2.100", "bader_charge_e": -1.66}, {"element": "Mg", "depth_ang": 0.09, "moved_outwards_ang": -0.07, "moved_sideways_ang": 0.2, "neighbours_ang": "1 O at 1.935, 1 O at 2.056, 2 O at 2.100", "bader_charge_e": 1.67}, {"element": "O", "depth_ang": 1.03, "moved_outwards_ang": -0.07, "moved_sideways_ang": 0.02, "neighbours_ang": "1 Mg at 1.935, 1 Mg at 2.003, 1 Mg at 2.059, 2 Mg at 2.098", "bader_charge_e": -1.66}, {"element": "Mg", "depth_ang": 1.04, "moved_outwards_ang": -0.09, "moved_sideways_ang": 0.03, "neighbours_ang": "1 O at 1.983, 1 O at 2.033, 1 O at 2.047, 2 O at 2.098", "bader_charge_e": 1.66}, {"element": "Mg", "depth_ang": 1.77, "moved_outwards_ang": 0.12, "moved_sideways_ang": 0.0, "neighbours_ang": "1 O at 2.003, 1 O at 2.084, 2 O at 2.098, 1 O at 2.164, 1 O at 2.201", "bader_charge_e": 1.67}], "structure": {"cell_ang": [[4.195, 0.0, 0.0], [2.098, 4.69, 0.0], [0.0, 0.0, 27.5]], "atoms_ang": ["Mg 0.000 -5.429 6.322", "O -2.098 3.913 6.234", "Mg 0.000 -8.473 7.279", "O -2.098 0.953 7.263", "Mg 0.000 -11.258 8.005", "O -2.098 -1.880 8.033", "Mg 0.000 -14.059 9.094", "O -2.098 -4.698 9.094", "Mg 0.000 -16.881 10.003", "O -2.098 -7.495 10.000", "Mg 0.000 -19.709 10.933", "O -2.098 -10.325 10.934", "Mg 0.000 -22.514 11.878", "O -2.098 -13.133 11.878", "Mg 0.000 -25.328 12.817", "O -2.098 -15.947 12.817", "Mg 0.000 -28.142 13.755", "O -2.098 -18.762 13.755", "Mg 0.000 -30.957 14.693", "O -2.098 -21.576 14.693", "Mg 0.000 -33.771 15.631", "O -2.098 -24.390 15.631", "Mg 0.000 -36.576 16.576", "O -2.098 -27.198 16.576", "Mg 0.000 -39.404 17.506", "O -2.098 -30.028 17.509", "Mg 0.000 -42.226 18.415", "O -2.098 -32.825 18.415", "Mg 0.000 -45.027 19.504", "O -2.098 -35.643 19.476", "Mg 0.000 -47.811 20.230", "O -2.098 -38.476 20.247", "Mg 0.000 -50.856 21.187", "O -2.098 -41.436 21.275"]}}, "slab_in_the_wider_cell_r2SCAN": {"cell": "4.20 × 9.38 Å", "sort": "a stepped cut, which shares the atoms otherwise between the sides", "slab_gap_eV": 4.12, "ionisation_energy_of_the_highest_filled_level_which_may_be_a_surface_state_eV": 5.53, "outermost_atoms_of_either_face": [{"element": "O", "depth_ang": 0.0, "neighbours_ang": "2 Mg at 2.033, 2 Mg at 2.100", "bader_charge_e": -1.67}, {"element": "Mg", "depth_ang": 0.1, "neighbours_ang": "2 O at 1.987, 2 O at 2.100", "bader_charge_e": 1.67}, {"element": "O", "depth_ang": 0.92, "neighbours_ang": "1 Mg at 1.986, 1 Mg at 2.011, 2 Mg at 2.098, 1 Mg at 2.152", "bader_charge_e": -1.67}, {"element": "Mg", "depth_ang": 0.95, "neighbours_ang": "1 O at 2.019, 1 O at 2.037, 2 O at 2.098, 1 O at 2.111", "bader_charge_e": 1.67}, {"element": "Mg", "depth_ang": 1.8, "neighbours_ang": "2 O at 2.029, 3 O at 2.100", "bader_charge_e": 1.66}], "structure": {"cell_ang": [[4.195, 0.0, 0.0], [0.0, 9.381, 0.0], [0.0, 0.0, 29.4]], "atoms_ang": ["Mg 0.000 -5.412 6.390", "Mg 2.098 -48.896 22.141", "O -2.098 3.941 6.294", "O 0.000 -39.546 22.168", "O -2.098 -47.094 23.091", "O 0.000 5.775 7.217", "Mg 0.000 -56.502 22.995", "Mg 2.098 -3.637 7.244", "O -2.098 -1.832 8.148", "O 0.000 2.951 8.097", "Mg 0.000 -11.227 8.191", "Mg 2.098 -6.377 8.094", "O -2.098 -4.621 9.112", "O 0.000 -0.045 9.082", "Mg 0.000 -14.008 9.112", "Mg 2.098 -9.456 9.120", "O -2.098 -7.518 9.860", "O 0.000 -2.798 10.050", "Mg 0.000 -16.905 9.843", "Mg 2.098 -12.178 10.043", "O -2.098 -10.312 10.973", "O 0.000 -5.636 10.935", "Mg 0.000 -19.685 10.964", "Mg 2.098 -15.010 10.937", "O -2.098 -13.135 11.896", "O 0.000 -8.428 11.860", "Mg 0.000 -22.516 11.895", "Mg 2.098 -17.812 11.869", "O -2.098 -15.948 12.816", "O 0.000 -11.257 12.816", "Mg 0.000 -25.328 12.816", "Mg 2.098 -20.638 12.816", "O -2.098 -18.762 13.754", "O 0.000 -14.072 13.754", "Mg 0.000 -28.143 13.754", "Mg 2.098 -23.452 13.754", "O -2.098 -21.576 14.693", "O 0.000 -16.886 14.693", "Mg 0.000 -30.957 14.693", "Mg 2.098 -26.267 14.693", "O -2.098 -24.390 15.631", "O 0.000 -19.700 15.631", "Mg 0.000 -33.771 15.631", "Mg 2.098 -29.081 15.631", "O -2.098 -27.205 16.569", "O 0.000 -22.514 16.569", "Mg 0.000 -36.585 16.569", "Mg 2.098 -31.895 16.569", "O -2.098 -30.018 17.489", "O 0.000 -25.343 17.525", "Mg 0.000 -39.398 17.490", "Mg 2.098 -34.721 17.516", "O -2.098 -32.840 18.412", "O 0.000 -28.135 18.450", "Mg 0.000 -42.229 18.421", "Mg 2.098 -37.523 18.448", "O -2.098 -35.635 19.526", "O 0.000 -30.973 19.335", "Mg 0.000 -45.009 19.542", "Mg 2.098 -40.355 19.342", "Mg 0.000 -47.905 20.273", "Mg 2.098 -43.077 20.265", "O -2.098 -38.531 20.273", "O 0.000 -33.727 20.303", "Mg 0.000 -50.686 21.194", "Mg 2.098 -46.156 21.291", "O -2.098 -41.321 21.237", "O 0.000 -36.723 21.288"]}}, "run_times": ["r²SCAN relaxation of the crystal, in VASP (2 atoms): 50 s on 16 vCPUs (AMD EPYC).", "a search of cuts and their faces on the learned potential PET-MAD (34 atoms): 182 s on 16 vCPUs (AMD EPYC).", "r²SCAN relaxation of a slab, in VASP, 4 runs (34 to 68 atoms): 342 to 1,773 s each on 32 vCPUs (AMD EPYC).", "r²SCAN relaxation of a slab, from a shake, in VASP, 2 runs (34 to 68 atoms): 812 to 2,002 s each on 32 vCPUs (AMD EPYC).", "r²SCAN single point of the closed cell, in VASP, 2 runs (34 atoms): 55 to 133 s each on 32 vCPUs (AMD EPYC, Intel Xeon).", "r²SCAN single point of a slab, in VASP, 7 runs (34 to 68 atoms): 248 to 598 s each on 32 vCPUs (AMD EPYC, Intel Xeon).", "r²SCAN single point of a partly opened cut, in VASP, 11 runs (34 atoms): 80 to 152 s each on 32 vCPUs (AMD EPYC, Intel Xeon).", "PBEsol relaxation of the crystal, in VASP (2 atoms): 9 s on 16 vCPUs (AMD EPYC).", "PBEsol single point of the closed cell, in VASP (34 atoms): 26 s on 32 vCPUs (AMD EPYC).", "PBEsol single point of a slab, in VASP, 4 runs (34 to 68 atoms): 85 to 387 s each on 32 vCPUs (AMD EPYC).", "PBEsol single point of a partly opened cut, in VASP (34 atoms): 60 s on 32 vCPUs (AMD EPYC).", "r²SCAN+rVV10 single point of the closed cell, in VASP (34 atoms): 53 s on 32 vCPUs (Intel Xeon).", "r²SCAN+rVV10 single point of a slab, in VASP, 4 runs (34 to 68 atoms): 134 to 790 s each on 32 vCPUs (AMD EPYC, Intel Xeon).", "r²SCAN+rVV10 single point of a partly opened cut, in VASP (34 atoms): 139 s on 32 vCPUs (AMD EPYC).", "HSE06 single point of the closed cell, in VASP (34 atoms): 823 s on 32 vCPUs (AMD EPYC).", "HSE06 single point of a slab, in VASP, 3 runs (34 to 68 atoms): 892 to 5,687 s each on 32 vCPUs (AMD EPYC).", "a search of faces in a wider cell on the learned potential PET-MAD, 4 runs (68 atoms): 1,272 to 3,966 s each on 16 vCPUs (AMD EPYC, Intel Xeon).", "r²SCAN phonons and stiffness of the unstrained crystal, in VASP (32 atoms): 373 s on 32 vCPUs (AMD EPYC)."]}